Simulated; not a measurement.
{"material": "Fm-3m Rh(111) on Fd-3m ZnAl₂S₄(110)", "family": "metals on semiconductors and insulators", "design": {"substrate": "ZnAl2S4", "film": "Rh", "fit": 1}, "method": "One abrupt interface between two stoichiometric slabs in vacuum, at 0 K, with the film strained to the substrate. Indices are on the axes of each space group's standard setting. Each crystal was relaxed beforehand in r²SCAN+rVV10 in VASP. The learned potential PET-MAD ranked its faces and endings, and with D3 chose the arrangement, and but for magnetic metals and some other magnets set the film's thinning and inner displacements and each slab's far face, which DFT holds as they are. r²SCAN+rVV10 in our DFT code (PAW, 480 eV, dipole correction) relaxed up to 6 Å on each side of the interface, and the same atoms of each slab alone, for up to three pairs of endings. The values are those of the pair with the highest work of separation less the cost of its two cuts, which is the potential's less what the bare slabs gain in DFT. Band edges are those of the unstrained bulk crystals in HSE06, plus any spin–orbit shift from r²SCAN in VASP, lined up by the atoms' potentials in each slab's middle, and followed to the interface along any field there.", "check_against_measurements": {"summary": "The barriers were compared with published measurements on 249 pairs, whatever face was measured and with a pair's two barriers related by its measured gap, and were 0.45 eV off for electrons and 0.53 for holes (root mean square), with the largest misses on wide gaps. Their differences between two substrates under one metal beat predicting none, though for electrons only narrowly without the gaps of over 5 eV, but those between two metals on one substrate didn't: they were 0.44 eV off against 0.38, though 70% of those measured at 0.2 eV or more had the right sign. The works were compared with those of 62 pairs, mostly from liquid drops on ceramics or glass and then raised by 28% (the median by which the solid metals' calculated surface energies exceed their liquids' measured surface tensions), and were 0.76 J/m² too high on average, most of all on nitrides, SiC and diamond, and their differences were worse than predicting none (1.04 against 0.54 J/m²). The dipole is unchecked. Where two metals' barriers were calculated to differ by 0.65 eV or more, the measured difference was typically a third of that, so a ranking of metals is the calculation's, and may not hold in real contacts. The 25 electron barriers that were calculated at 0.6 eV or less, with 1.5 eV or more for holes, were 0.5 eV too low on average. About a fifth of the library was added after this comparison: most of its magnets, ordered alloys and semimetals, every crystal of over 24 atoms, and those with Pr, Nd or a noble gas. Eleven electron barriers with those metals, seven of them Cr's, were then 0.77 eV off, or 0.43 without Cr on BN, which was 2.2 eV too low. Three more were stopped unfinished.", "properties": {"electron barrier": {"bar": "missed, with an error in a change of substrate of 0.63 eV, against a bar of 0.40 and 1.31 for predicting no change", "least_change_taken_as_resolved": "0.65 eV"}, "hole barrier": {"bar": "missed, with an error in a change of substrate of 0.80 eV, against a bar of 0.40 and 1.71 for predicting no change", "least_change_taken_as_resolved": "0.8 eV"}}, "failed": {"a barrier's change between two metals on one substrate": "an error of 0.44 eV, against a bar of 0.40 and 0.38 for predicting no change", "work of separation": "an error in a change of 1.04 J/m², against a bar of 0.45 and 0.54 for predicting no change"}}, "known_limit": "Against measurements of liquid metals on crystals with a gap, this method's works of separation did worse than predicting no change. They are those of ideal, clean faces, and can be many times the measured ones, above all on diamond, SiC and nitrides. Our DFT code often warns that a k-mesh, which is shifted off Γ, lacks the crystal's symmetry. For 107 bulk crystals with that warning, the HSE06 gaps were within 0.1 eV of VASP's. Its effect on the slabs is untested.", "warnings": ["Nothing tests how far the two crystals would react in time, or whether this interface could be grown. Other faces, endings or oxygen contents can give very different values."], "caution": "Some of these results are doubtful; see the notes after them.", "substrate": {"formula": "ZnAl2S4", "space_group": "Fd-3m", "lattice_lengths_A": [9.982, 9.982, 9.982], "face": "(110)", "cells_in_the_ending": 1, "outer_planes_before_relaxing": "AlS₂, Zn₂Al₂S₄ at 1.9 Å (the cut goes through a plane of Al₂S₄, and leaves it partly filled, with AlS₂)", "on_the_relaxed_bare_face": "each element's outermost atom lies at a depth of 0.0 Å for S, 0.6 Å for Al and 1.6 Å for Zn", "hse06_gap_eV": 3.41, "r2scan_rvv10_gap_without_spin_orbit_coupling_eV": 2.87, "spin_orbit_coupling_included": true, "bare_ionisation_energy_eV": 6.97, "bare_electron_affinity_eV": 3.56}, "film": {"formula": "Rh", "space_group": "Fm-3m", "lattice_lengths_A": [3.795, 3.795, 3.795], "face": "(111)", "cells_in_the_ending": 1, "outer_planes_before_relaxing": "Rh, Rh at 2.2 Å", "note": "The lattice lengths are the unstrained crystal's, and the bare levels the strained film's.", "bare_work_function_eV": 5.2}, "fit": "11 cells of Rh(111) on 1 of ZnAl₂S₄(110), with [2-31] along [1-10], in 70.5 Å² and 150 atoms; the film is strained by +4.7% and −1.8% in the plane and −0.6% along its normal", "values": {"electron_barrier_eV": 1.45, "hole_barrier_eV": 1.96, "work_of_separation_J_per_m2": 1.71, "shortest_distance_across_A": 2.18, "interface_dipole_eV": 0.18}, "standard_errors": {}, "definitions": {"electron_barrier_eV": "The substrate's conduction edge less the Fermi level.", "hole_barrier_eV": "The Fermi level less the substrate's valence edge.", "work_of_separation_J_per_m2": "The energy to part the interface into two relaxed slabs, with the film still strained.", "shortest_distance_across_A": "The shortest distance between an atom of the substrate and one of the film.", "interface_dipole_eV": "How far joining raises the film's levels against the substrate's, from where a common vacuum level puts them."}, "search": ["the learned potential PET-MAD, with D3's dispersion, relaxed 32 placings, and has a work of separation of 1.76 J/m² for this one", "ZnAl₂S₄ ends, before relaxing and in one cell of its face, in AlS₂, Zn₂Al₂S₄ at 1.9 Å (the cut goes through a plane of Al₂S₄, and leaves it partly filled, with AlS₂)"], "other_endings": [], "bonding": "shortest distance across 2.18 Å (Rh–S, the film's atom first); contacts within 1.17 times their covalent radii and 0.7 Å of both atoms' shortest: Rh–S 11.4 per nm² at 2.18–2.48 Å, Rh–Al 5.7 per nm² at 2.43–2.63 Å, Rh–Zn 4.3 per nm² at 2.55–2.97 Å", "structure": {"cell_A": [[7.058, 0.0, 0.0], [0.0, 9.982, 0.0], [0.0, 0.0, 48.0]], "symbols": "S Al S Zn Zn Al Al S S S S S S Al Al S S Zn Zn Al Al S S S S S S Al Al S S Zn Zn Al Al S S S S S S Al Al S S Zn Zn Al Al S S S S S S Al Al S S Zn Zn Al Al S S S S S S Al Al S S Zn Zn Al Al S S S S S Al S Rh Rh Rh Rh Rh Rh Rh Rh Rh Rh Rh Rh Rh Rh Rh Rh Rh Rh Rh Rh Rh Rh Rh Rh Rh Rh Rh Rh Rh Rh Rh Rh Rh Rh Rh Rh Rh Rh Rh Rh Rh Rh Rh Rh Rh Rh Rh Rh Rh Rh Rh Rh Rh Rh Rh Rh Rh Rh Rh Rh Rh Rh Rh Rh Rh Rh", "substrate_atoms": 84, "positions_from_the_learned_potential_A": [[7.06, 0.9, 7.31], [7.05, 8.89, 8.1], [7.05, 6.54, 7.8], [7.06, 2.34, 9.13], [3.53, 9.71, 9.96], [5.54, 6.06, 9.6], [1.51, 6.06, 9.6], [1.7, 8.53, 9.58], [1.84, 3.85, 9.3], [5.36, 8.53, 9.58], [5.21, 3.85, 9.3], [7.06, 6.34, 11.31], [3.53, 6.12, 10.94], [3.53, 3.75, 10.93], [7.06, 8.76, 11.35], [7.06, 1.15, 11.31], [3.53, 1.41, 11.35], [3.53, 7.4, 12.93], [7.06, 4.83, 13.11], [1.75, 1.3, 12.98], [5.31, 1.3, 12.98], [5.12, 3.66, 12.94], [5.38, 8.84, 13.02], [1.93, 3.66, 12.94], [1.67, 8.83, 13.02], [3.53, 1.34, 14.61], [7.06, 1.16, 14.61], [0.0, 8.73, 14.74], [3.53, 3.74, 14.74], [3.53, 6.15, 14.87], [7.06, 6.33, 14.87], [7.06, 2.5, 16.51], [3.53, 0.0, 16.51], [5.29, 6.24, 16.51], [1.76, 6.24, 16.51], [1.63, 8.64, 16.51], [1.89, 3.84, 16.51], [5.42, 8.64, 16.51], [5.16, 3.84, 16.51], [0.0, 6.33, 18.14], [3.53, 6.15, 18.14], [3.53, 3.74, 18.27], [0.0, 8.73, 18.27], [7.06, 1.16, 18.4], [3.53, 1.34, 18.4], [3.53, 7.49, 20.03], [0.0, 4.99, 20.03], [1.76, 1.25, 20.03], [5.29, 1.25, 20.03], [5.16, 3.65, 20.03], [5.42, 8.83, 20.03], [1.89, 3.65, 20.03], [1.63, 8.83, 20.03], [3.53, 1.34, 21.67], [0.0, 1.16, 21.67], [0.0, 8.73, 21.8], [3.53, 3.74, 21.8], [3.53, 6.15, 21.93], [0.0, 6.33, 21.93], [0.02, 2.47, 23.56], [3.54, 9.87, 23.46], [5.3, 6.26, 23.59], [1.76, 6.28, 23.59], [1.61, 8.63, 23.61], [1.86, 3.87, 23.47], [5.46, 8.63, 23.64], [5.2, 3.83, 23.48], [0.02, 6.32, 25.35], [3.53, 6.17, 25.2], [3.52, 3.66, 25.12], [0.04, 8.64, 25.51], [0.03, 1.07, 25.45], [3.34, 1.26, 25.3], [3.65, 7.75, 26.95], [0.51, 5.5, 27.65], [1.59, 1.22, 27.23], [5.16, 1.27, 26.68], [5.24, 3.57, 26.73], [5.52, 9.05, 27.33], [1.72, 3.64, 26.73], [1.65, 8.77, 27.36], [3.61, 1.42, 28.47], [3.46, 4.07, 28.08], [4.87, 6.13, 28.37], [2.01, 9.67, 40.69], [3.05, 8.47, 38.57], [1.52, 8.18, 36.42], [1.89, 9.71, 34.28], [2.91, 8.49, 32.14], [1.39, 8.25, 29.68], [3.94, 1.51, 40.69], [4.97, 0.31, 38.57], [3.44, 0.02, 36.42], [3.84, 1.5, 34.26], [4.91, 0.3, 32.09], [3.34, 9.91, 30.05], [6.51, 0.6, 40.69], [0.48, 9.38, 38.57], [6.01, 9.09, 36.42], [6.42, 0.62, 34.22], [0.38, 9.39, 31.97], [5.93, 9.11, 29.73], [3.3, 4.23, 40.69], [4.33, 3.03, 38.57], [2.8, 2.74, 36.42], [3.19, 4.27, 34.22], [4.25, 3.04, 32.12], [2.66, 2.81, 30.01], [5.86, 3.32, 40.69], [6.9, 2.12, 38.57], [5.37, 1.83, 36.42], [5.77, 3.34, 34.23], [6.83, 2.12, 32.06], [5.35, 1.82, 29.95], [1.37, 2.41, 40.69], [2.4, 1.21, 38.57], [0.87, 0.92, 36.42], [1.29, 2.45, 34.25], [2.3, 1.19, 32.14], [0.77, 0.99, 29.75], [2.66, 6.95, 40.69], [3.69, 5.75, 38.57], [2.16, 5.46, 36.42], [2.55, 6.96, 34.28], [3.54, 5.83, 32.13], [2.04, 5.49, 29.86], [5.22, 6.04, 40.69], [6.25, 4.84, 38.57], [4.72, 4.55, 36.42], [5.13, 6.08, 34.23], [6.21, 4.87, 32.13], [4.65, 4.6, 30.08], [0.73, 5.14, 40.69], [1.76, 3.94, 38.57], [0.23, 3.65, 36.42], [0.62, 5.19, 34.27], [1.66, 3.98, 32.08], [0.15, 3.65, 29.95], [4.58, 8.77, 40.69], [5.61, 7.57, 38.57], [4.08, 7.28, 36.42], [4.48, 8.79, 34.23], [5.52, 7.61, 32.05], [3.9, 7.37, 29.96], [0.09, 7.86, 40.69], [1.12, 6.66, 38.57], [6.65, 6.37, 36.42], [7.05, 7.89, 34.21], [1.0, 6.75, 32.02], [6.61, 6.39, 29.82]], "relaxed_positions_A": [[7.06, 0.9, 7.31], [7.05, 8.89, 8.1], [7.05, 6.54, 7.8], [7.06, 2.34, 9.13], [3.53, 9.71, 9.96], [5.54, 6.06, 9.6], [1.51, 6.06, 9.6], [1.7, 8.53, 9.58], [1.84, 3.85, 9.3], [5.36, 8.53, 9.58], [5.21, 3.85, 9.3], [7.06, 6.34, 11.31], [3.53, 6.12, 10.94], [3.53, 3.75, 10.93], [7.06, 8.76, 11.35], [7.06, 1.15, 11.31], [3.53, 1.41, 11.35], [3.53, 7.4, 12.93], [7.06, 4.83, 13.11], [1.75, 1.3, 12.98], [5.31, 1.3, 12.98], [5.12, 3.66, 12.94], [5.38, 8.84, 13.02], [1.93, 3.66, 12.94], [1.67, 8.83, 13.02], [3.53, 1.34, 14.61], [7.06, 1.16, 14.61], [0.0, 8.73, 14.74], [3.53, 3.74, 14.74], [3.53, 6.15, 14.87], [7.06, 6.33, 14.87], [7.06, 2.5, 16.51], [3.53, 0.0, 16.51], [5.29, 6.24, 16.51], [1.76, 6.24, 16.51], [1.63, 8.64, 16.51], [1.89, 3.84, 16.51], [5.42, 8.64, 16.51], [5.16, 3.84, 16.51], [0.0, 6.33, 18.14], [3.53, 6.15, 18.14], [3.53, 3.74, 18.27], [0.0, 8.73, 18.27], [7.06, 1.16, 18.4], [3.53, 1.34, 18.4], [3.53, 7.49, 20.03], [0.0, 4.99, 20.03], [1.76, 1.25, 20.03], [5.29, 1.25, 20.03], [5.16, 3.65, 20.03], [5.42, 8.83, 20.03], [1.89, 3.65, 20.03], [1.63, 8.83, 20.03], [3.53, 1.34, 21.67], [0.0, 1.16, 21.67], [0.0, 8.73, 21.8], [3.53, 3.74, 21.8], [3.53, 6.15, 21.93], [0.0, 6.33, 21.93], [0.02, 2.48, 23.56], [3.53, 9.87, 23.46], [5.29, 6.24, 23.6], [1.75, 6.27, 23.6], [1.6, 8.63, 23.61], [1.86, 3.86, 23.46], [5.45, 8.62, 23.63], [5.18, 3.83, 23.49], [0.01, 6.31, 25.36], [3.51, 6.16, 25.21], [3.49, 3.63, 25.13], [0.02, 8.64, 25.5], [0.01, 1.08, 25.45], [3.31, 1.25, 25.3], [3.63, 7.75, 26.98], [0.58, 5.5, 27.71], [1.52, 1.22, 27.3], [5.13, 1.29, 26.66], [5.17, 3.58, 26.75], [5.5, 9.06, 27.32], [1.66, 3.6, 26.71], [1.63, 8.77, 27.37], [3.62, 1.4, 28.5], [3.36, 4.16, 28.08], [4.95, 6.15, 28.4], [2.03, 9.67, 40.71], [3.06, 8.47, 38.6], [1.53, 8.18, 36.45], [1.91, 9.71, 34.3], [2.92, 8.48, 32.16], [1.44, 8.26, 29.77], [3.96, 1.5, 40.71], [4.99, 0.3, 38.6], [3.46, 0.01, 36.45], [3.86, 1.51, 34.29], [4.91, 0.3, 32.14], [3.39, 9.92, 30.1], [6.52, 0.59, 40.71], [0.5, 9.38, 38.6], [6.03, 9.09, 36.45], [6.42, 0.63, 34.26], [0.4, 9.41, 32.01], [5.96, 9.13, 29.76], [3.32, 4.22, 40.71], [4.35, 3.02, 38.6], [2.82, 2.73, 36.45], [3.21, 4.26, 34.27], [4.26, 3.05, 32.14], [2.72, 2.81, 30.02], [5.88, 3.32, 40.71], [6.91, 2.12, 38.6], [5.38, 1.83, 36.45], [5.78, 3.36, 34.27], [6.83, 2.14, 32.1], [5.37, 1.81, 29.97], [1.39, 2.41, 40.71], [2.42, 1.21, 38.6], [0.89, 0.92, 36.45], [1.29, 2.44, 34.29], [2.31, 1.22, 32.16], [0.79, 1.01, 29.81], [2.67, 6.95, 40.71], [3.71, 5.75, 38.6], [2.18, 5.46, 36.45], [2.57, 6.96, 34.32], [3.57, 5.81, 32.16], [2.07, 5.47, 29.89], [5.24, 6.04, 40.71], [6.27, 4.84, 38.6], [4.74, 4.55, 36.45], [5.15, 6.07, 34.27], [6.23, 4.87, 32.15], [4.68, 4.62, 30.07], [0.75, 5.13, 40.71], [1.78, 3.93, 38.6], [0.25, 3.64, 36.45], [0.64, 5.18, 34.29], [1.69, 3.96, 32.12], [0.18, 3.63, 29.99], [4.6, 8.76, 40.71], [5.63, 7.56, 38.6], [4.1, 7.27, 36.45], [4.5, 8.79, 34.27], [5.54, 7.6, 32.09], [3.95, 7.36, 29.99], [0.11, 7.85, 40.71], [1.14, 6.65, 38.6], [6.67, 6.36, 36.45], [7.06, 7.9, 34.24], [1.02, 6.72, 32.05], [6.63, 6.42, 29.87]], "largest_force_eV_per_A": 0.022}, "notes_on_the_results": {"warnings": ["ZnAl₂S₄'s bare levels, and so the dipole, are those of its partly filled plane, and may be far from a real surface's. So may the line-up, where the crystals hardly bond.", "The joined cell has rearranged, moving an atom of S in ZnAl₂S₄ by 1.5 Å, and another search could end elsewhere.", "Alone, the slab of ZnAl₂S₄ has rearranged, moving an atom of Zn by 1.4 Å. Its bare levels are that slab's, and the work is measured against it."]}, "run_times": ["structure search with the learned potential PET-MAD and D3 (150 atoms): 443 s on 16 vCPUs (AMD EPYC).", "r²SCAN+rVV10 potentials and edges of a bulk crystal in our DFT code (14 atoms): 11 s on 16 vCPUs (Intel Xeon).", "HSE06 band edges of a bulk crystal in our DFT code (14 atoms): 12 s on 16 vCPUs (AMD EPYC).", "r²SCAN+rVV10 relaxation of a slab in our DFT code, 3 runs (66 to 150 atoms): 76 to 360 s each on 16 vCPUs (Intel Xeon).", "r²SCAN+rVV10 single point of a slab in our DFT code (150 atoms): 156 s on 60 vCPUs (Intel Xeon).", "r²SCAN+rVV10 single point of a slab in our DFT code, 2 runs (66 to 84 atoms): 101 to 347 s each on 16 vCPUs (Intel Xeon)."]}